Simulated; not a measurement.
{"formula": "FrPdF3", "space_group": "Pm-3m", "property": "magnetic ground state among collinear orders", "method": {"name": "r²SCAN", "program": "dft", "known_error": "On insulators without a U in our tests, it told rightly whether a magnet has a net moment or is an antiferromagnet in 124 of 135, missed measured ordered moments by 0.4 μB on average, and gave an order to 9 of 22 that really have none."}, "notes": ["The moments are spins alone, and a site's is that within a sphere whose radius is about 0.4 of its atom's shortest bond.", "The values with spin–orbit coupling rest on a further run, with no atom moved and the spins started along c. All the others leave it out.", "Rough estimates, from structures that learned potentials relaxed, put some other structures of this formula higher, and DFT didn't calculate them.", "Nearly all the compounds of Fr from which the hull is built are copies of like elements' compounds, so a missing competing phase is likelier than usual."], "caution": "Some of these results are doubtful; see the notes after them.", "structure": {"cell": {"a": 4.411}, "sites": [["Fr", "1a", 0, 0, 0], ["Pd", "1b", 0.5, 0.5, 0.5], ["F", "3c", 0, 0.5, 0.5]], "relaxed_in": "r²SCAN", "starting_structure": "a guess, made by putting other elements into another crystal's structure, with its cell estimated from like compounds, by learned potentials and a fit to DFT's volumes"}, "values": {"magnetic_order": "antiferromagnetic", "kind_of_order_is_decided_in_this_method": true, "net_moment_μB_per_formula_unit": 0.0, "site_moments_μB": {"Pd": [1.27, -1.27]}, "with_spin_orbit": {"sizes_of_spin_moments_μB": {"Pd": 1.26}}, "without_it_on_the_same_k_points": {"sizes_of_spin_moments_μB": {"Pd": 1.27}}, "list_of_orders": [{"order": "the ground state's order (spins opposed in all of the Pd–Pd pairs at 4.44 Å)", "energy_meV_per_magnetic_atom": -413}, {"order": "spins opposed in 2/3 of the Pd–Pd pairs at 4.44 Å", "energy_meV_per_magnetic_atom": -314}, {"order": "spins opposed in 1/3 of the Pd–Pd pairs at 4.44 Å", "energy_meV_per_magnetic_atom": -204}, {"order": "parallel spins", "energy_meV_per_magnetic_atom": 0}]}, "ground_state": {"method": "r²SCAN", "program": "dft", "energy_above_hull_meV_per_atom": 1}, "notes_on_the_results": {"notes": ["By their coarse meshes of k-points, the list's energies can be several meV off.", "Spins are opposed in all of the Pd–Pd pairs at 4.41 Å and in none at 6.24 Å. The spins form alternating (111) layers, 2.5 Å apart. The pairs that F bridges at over 140° are Pd–F–Pd at 4.41 Å (180°), all opposed.", "This is the lowest state found from five collinear starts. The list's distances and energies, per Pd, are from rougher runs with fewer k-points, on the structure relaxed from parallel spins. With the two compared states relaxed and with the full k-points, this state lies 337 meV per Pd below parallel spins. The list leaves out the state without moments, which lies at +72.", "Without a U, the gap in r²SCAN of a compound with moments on an open d shell can be several times too narrow."]}}